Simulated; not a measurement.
{"property": "nucleation of a metal on a surface: a small cluster, flat against heaped", "metal": "Rh", "atoms": 5, "substrate": "monolayer WS₂", "series": ["Rh clusters on monolayer WS₂, by the number of atoms", "Clusters of 5 atoms on monolayer WS₂, by the metal", "Clusters of 5 Rh atoms, by the substrate"], "slab": "It's one free-standing layer. Its cell has 48 atoms.", "method": "Plane-wave PAW DFT, with a dipole correction, a 2×2 k-mesh and 0.03 eV of Gaussian smearing, from which the energies are extrapolated to none. r²SCAN+rVV10 (cutoff 450 eV) chose the structures. PBEsol (420 eV) and rev-vdW-DF2 (420 eV) relaxed those again wherever they give a value, with no wider search. Each of these has its own lattice constant. In the DFT code each final energy had a search for lower electronic states with collinear spins, which doesn't try every magnetic order. There is no spin–orbit, zero-point or thermal term, and no vibrations were calculated. The free atom is in each method's lowest state, which needn't be the real atom's.", "search": "The learned potentials PET-MAD-S v1.6.0 and PET-OMat-S v1.0.0 (with D3) and a third one relaxed 470 random, grown and altered starts, and any that split or came within 4.3 Å of its periodic image was dropped. r²SCAN+rVV10 at 450 eV on a 1×1 k-mesh shifted off Γ began to relax 23 of their low structures, and went on with 5, of which 3 had the full settings. A potential also chose some of the relaxations' steps, but every structure here ends on DFT's own forces (at most 0.06 eV/Å, or 0.08 in the other relaxed methods).", "definitions": "A cluster is heaped if an atom sits on top of others, or stands over 1.2 Å above one and clearly further from the slab, so an upright one counts. Any other is called flat, and can be tilted, puckered or even three-dimensional. Either may be a saddle. One under which a bond of the slab has parted counts apart, as reacted. Reactions, alloying and defects weren't searched for. But for their difference, the energies are of the lower of flat and heaped, and a positive binding is a gain.", "known_errors": "This method missed our own marks against measurements. In r²SCAN+rVV10, dimers' binding on metals had a median error of 47% (0.09 eV; always guessing the measured median gives 34%), too strong in 6 of 14, with the right sign in 10 of 11 changes over 0.1 eV. Lone atoms' binding, nearly all on metals, had a median error of 26% (0.53 eV; always guessing the measured median gives 15%), too strong in 21 of 26, with the right sign in 48 of 62 changes over 0.1 eV. Whether the flat cluster of six is the lower gave the observed wetting in 50 of 59 pairs, and wrongly said 'wets' in 9 and 'does not wet' in 0, while guessing that metals alone are wetted gets 50. No nitride, silica or passivated face was among these. A search of twice the effort from another seed, on 25 random pairs of this sort, ended over 0.1 eV lower for 8 of 129 structures and as much higher for 1 (by at most 1.2 eV, or 11% of that one's binding against free atoms). It found 6 forms that the first hadn't, and missed 3. With a denser mesh (and a metal one layer thicker) or a wider sheet, the binding per atom of 12 clusters of four against free atoms moved by at most 0.09 eV (2%). Heaped less flat moved by at most 0.11 eV (10% of its mean size), but for one case whose new search missed the lowest heap, by 2.0 eV.", "note": "Its flat form's atoms differ in height by 0.9 Å, so that form isn't a level layer.", "energies_eV": {"heaped less flat, for the whole cluster (positive if flat is lower)": {"r²SCAN+rVV10": -0.51, "PBEsol": -0.56, "rev-vdW-DF2": -0.64}, "binding per atom, against lone adatoms": {"r²SCAN+rVV10": 0.88, "PBEsol": 0.87, "rev-vdW-DF2": 0.94}, "binding of the last atom, against a lone adatom": {"r²SCAN+rVV10": 1.16, "PBEsol": 1.3, "rev-vdW-DF2": 1.52}, "energy per atom over the bulk metal": {"r²SCAN+rVV10": 2.24, "PBEsol": 2.23, "rev-vdW-DF2": 2.18}, "binding per atom, against free atoms": {"r²SCAN+rVV10": 3.54, "PBEsol": 4.44, "rev-vdW-DF2": 3.93}, "binding against two clusters, of 3 and 2 atoms": {"r²SCAN+rVV10": 2.02, "PBEsol": 1.74, "rev-vdW-DF2": 2.25}}, "agreement_on_the_sign": {"heaped less flat, for the whole cluster (positive if flat is lower)": "all 3 methods agree", "binding per atom, against lone adatoms": "all 3 methods agree"}, "structures_in_r²SCAN+rVV10": {"surface_cell_ang": [[12.68, 0.0], [6.34, 10.98]], "flat": {"shape": "three-dimensional", "raised_atoms": 0, "distances_between_neighbours_ang": [2.48, 2.5, 2.54, 2.65, 2.66, 2.73, 2.76], "each_atom's_nearest_in_the_slab_ang": ["S 2.25", "S 2.22", "S 2.21, S 2.23, S 2.34", "S 2.27", "S 2.18, S 2.25, S 2.40"], "heights_over_the_clean_slab's_highest_atom_but_H_ang": [2.07, 2.08, 1.21, 2.07, 1.24], "largest_move_of_a_slab_atom_but_H_ang": 0.15, "bader_charge_e": 0.5, "atoms'_Hirshfeld_moments_muB": [0.6, 0.6, 0.0, 1.2, 0.2], "moment_of_the_cell_muB": 3.0, "highest_filled_and_lowest_empty_level_on_the_mesh_from_the_vacuum_eV": [-4.58, -4.31], "binding_within_the_cluster_lifted_off_and_frozen_eV": 10.76, "binding_of_that_frozen_cluster_to_the_slab_eV": 6.44, "distance_to_its_periodic_image_ang": 8.3, "atoms_from_its_middle_ang": ["Rh -0.39 0.74 0.34", "Rh 1.77 -0.48 0.35", "Rh 1.72 2.10 -0.52", "Rh -0.43 -1.76 0.33", "Rh -2.66 -0.59 -0.50"], "nearest_slab_atoms_ang": ["S -1.21 0.46 -1.74", "S 1.87 0.27 -1.74", "S 0.18 3.21 -1.70", "S -2.93 -2.47 -1.70", "S 0.21 -2.37 -1.76", "S 3.46 3.15 -1.68", "S -4.51 0.38 -1.68", "W 1.84 2.22 -3.29", "W -2.90 -0.54 -3.29", "S 3.41 -2.37 -1.73"]}, "heaped": {"shape": "three-dimensional", "raised_atoms": 1, "distances_between_neighbours_ang": [2.39, 2.52, 2.52, 2.53, 2.53, 2.61, 2.61, 2.96], "each_atom's_nearest_in_the_slab_ang": ["S 3.48", "S 2.16, S 2.29, S 2.45", "S 2.29", "S 2.29", "S 2.16, S 2.29, S 2.45"], "heights_over_the_clean_slab's_highest_atom_but_H_ang": [3.34, 1.27, 2.05, 2.05, 1.27], "largest_move_of_a_slab_atom_but_H_ang": 0.15, "bader_charge_e": 0.48, "atoms'_Hirshfeld_moments_muB": [0.5, 0.1, 0.1, 0.1, 0.1], "moment_of_the_cell_muB": 1.0, "highest_filled_and_lowest_empty_level_on_the_mesh_from_the_vacuum_eV": [-4.53, -4.07], "binding_within_the_cluster_lifted_off_and_frozen_eV": 12.25, "binding_of_that_frozen_cluster_to_the_slab_eV": 5.46, "distance_to_its_periodic_image_ang": 9.4, "atoms_from_its_middle_ang": ["Rh -0.42 0.24 1.34", "Rh -1.67 -0.75 -0.73", "Rh 0.54 -1.69 0.06", "Rh 1.74 0.37 0.06", "Rh -0.19 1.82 -0.73"], "nearest_slab_atoms_ang": ["S -0.35 0.20 -2.14", "S 1.31 3.03 -1.96", "S -1.97 -2.65 -1.96", "S 2.77 0.23 -1.99", "S 1.18 -2.51 -1.99", "S -1.97 2.98 -1.95", "S -3.56 0.22 -1.95", "W -0.36 2.09 -3.58", "W -1.99 -0.73 -3.58"]}}, "lone_adatom": {"binding_against_the_free_atom_eV": {"r²SCAN+rVV10": 2.67, "PBEsol": 3.57, "rev-vdW-DF2": 2.99}, "in_r²SCAN+rVV10": {"each_atom's_nearest_in_the_slab_ang": ["S 2.25, S 2.25, S 2.27"], "heights_over_the_clean_slab's_highest_atom_but_H_ang": [1.22], "largest_move_of_a_slab_atom_but_H_ang": 0.14, "bader_charge_e": 0.25, "atoms'_Hirshfeld_moments_muB": [0.7], "moment_of_the_cell_muB": 1.0, "highest_filled_and_lowest_empty_level_on_the_mesh_from_the_vacuum_eV": [-5.06, -4.7]}}, "free_atom's_unpaired_electrons": {"r²SCAN+rVV10": 3.0, "PBEsol": 3.0, "rev-vdW-DF2": 3.0, "HSE06+D3(BJ)": 3.0}, "bulk_metal_cohesive_energy_eV": {"r²SCAN+rVV10": 5.79, "PBEsol": 6.68, "rev-vdW-DF2": 6.11}, "clean_slab_in_r²SCAN+rVV10": {"band_edges_from_the_vacuum_on_a_3x3_mesh_through_Gamma_eV": [-5.95, -3.98]}, "other_runs": "Those of the lone adatom, the clean slab and the other references are in this pair's record of two atoms, and each smaller cluster's in its own.", "run_times": ["relaxations with a learned potential, and not DFT, 5 runs (53 atoms): 2 to 18 s each on one shared H100.", "search for a cluster's structures on the learned potential PET-MAD-S v1.6.0 (53 atoms): 147 s on 8 vCPUs (AMD EPYC).", "search for a cluster's structures on the learned potential PET-OMat-S v1.0.0 (53 atoms): 147 s on 8 vCPUs (AMD EPYC).", "r²SCAN+rVV10 points of a first look at a cluster, in the DFT code, 13 runs (53 atoms): 93 to 197 s each on 8 vCPUs (AMD EPYC, Intel Xeon).", "r²SCAN+rVV10 points of a first look at a cluster (first steps chosen on PET-MAD-S v1.6.0, corrected to them), in the DFT code, 4 runs (53 atoms): 105 to 169 s each on 8 vCPUs (AMD EPYC).", "r²SCAN+rVV10 points of a first look at a cluster (first steps chosen on PET-OMat-S v1.0.0, corrected to them), in the DFT code, 6 runs (53 atoms): 136 to 283 s each on 8 vCPUs (AMD EPYC, Intel Xeon).", "r²SCAN+rVV10 points that relax a cluster, in the DFT code, 3 runs (53 atoms): 59 to 139 s each on 8 vCPUs (AMD EPYC, Intel Xeon).", "r²SCAN+rVV10 points that relax a cluster (first steps chosen on PET-OMat-S v1.0.0, corrected to them), in the DFT code, 2 runs (53 atoms): 64 to 163 s each on 8 vCPUs (AMD EPYC, Intel Xeon).", "r²SCAN+rVV10 points that relax a cluster, with the search for lower states, in the DFT code, 2 runs (53 atoms): 427 to 511 s each on 16 vCPUs (AMD EPYC).", "r²SCAN+rVV10 points that relax a cluster, with the search for lower states (first steps chosen on PET-OMat-S v1.0.0, corrected to them), in the DFT code (53 atoms): 558 s on 16 vCPUs (AMD EPYC).", "PBEsol points that relax a cluster, with the search for lower states, in the DFT code, 2 runs (53 atoms): 123 to 201 s each on 16 vCPUs (AMD EPYC).", "rev-vdW-DF2 points that relax a cluster, with the search for lower states, in the DFT code, 2 runs (53 atoms): 172 to 238 s each on 16 vCPUs (AMD EPYC).", "r²SCAN+rVV10 single points of a cluster lifted off its slab, with the search for lower states, in the DFT code, 2 runs (5 atoms): 263 to 342 s each on 8 vCPUs (AMD EPYC)."]}